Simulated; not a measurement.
{"material": "R3m MoS₂(0001) on P4mm BaTiO₃(100)", "family": "junctions of semiconductors and insulators", "design": {"substrate": "BaTiO3", "film": "MoS2 R3m", "fit": 1}, "method": "One abrupt interface between two stoichiometric slabs in vacuum, at 0 K, with the film strained to the substrate. Indices are on the axes of each space group's standard setting. Each crystal was relaxed beforehand in r²SCAN+rVV10 in VASP. The learned potential PET-MAD ranked its faces and endings, and with D3 chose the arrangement, and but for magnetic metals and some other magnets set the film's thinning and inner displacements and each slab's far face, which DFT holds as they are. r²SCAN+rVV10 in our DFT code (PAW, 480 eV, dipole correction) relaxed up to 6 Å on each side of the interface, and the same atoms of each slab alone, for up to three pairs of endings. The values are those of the pair with the highest work of separation less the cost of its two cuts, which is the potential's less what the bare slabs gain in DFT. Band edges are those of the unstrained bulk crystals in HSE06, plus any spin–orbit shift from r²SCAN in VASP, lined up by the atoms' potentials in each slab's middle, and followed to the interface along any field there.", "check_against_measurements": {"summary": "The valence offsets were compared with published measurements on 103 pairs, whatever face was measured, and the conduction offsets on 40, many of them derived from measured gaps. They were 0.91 and 0.93 eV off (root mean square). Half of the valence offsets were within 0.38 eV, but 19 missed by over 1 eV, and the worst by 3.9 eV. Sorted afterwards, those with a face that is said to be made neutral by a partly filled plane, or with a warning of a field, did no better than predicting no change, and those with a gap of over 6 eV were about 1.2 eV off. The work and the dipole are unchecked. About a fifth of the library was added after this comparison: most of its magnets, ordered alloys and semimetals, every crystal of over 24 atoms, and those with Pr, Nd or a noble gas.", "properties": {"valence offset": {"bar": "missed, with a mean error in a change of 0.92 eV, against a bar of 0.35 and 1.76 for predicting no change", "least_change_taken_as_resolved": "0.95 eV"}, "conduction offset": {"bar": "missed, with a mean error in a change of 0.70 eV, against a bar of 0.35 and 1.42 for predicting no change", "least_change_taken_as_resolved": "0.95 eV"}}}, "known_limit": "Our DFT code often warns that a k-mesh, which is shifted off Γ, lacks the crystal's symmetry. For 107 bulk crystals with that warning, the HSE06 gaps were within 0.1 eV of VASP's. Its effect on the slabs is untested.", "warnings": ["Nothing tests how far the two crystals would react in time, or whether this interface could be grown. Other faces, endings or oxygen contents can give very different values."], "substrate": {"formula": "BaTiO3", "space_group": "P4mm", "lattice_lengths_A": [3.976, 3.976, 4.038], "face": "(100)", "cells_in_the_ending": 1, "outer_planes_before_relaxing": "TiO₂, BaO at 2.0 Å", "on_the_relaxed_bare_face": "each element's outermost atom lies at a depth of 0.0 Å for O, 0.1 Å for Ti and 1.9 Å for Ba", "hse06_gap_eV": 3.28, "r2scan_rvv10_gap_without_spin_orbit_coupling_eV": 2.21, "spin_orbit_coupling_included": true, "bare_ionisation_energy_eV": 7.46, "bare_electron_affinity_eV": 4.18}, "film": {"formula": "MoS2", "space_group": "R3m", "lattice_lengths_A": [3.178, 3.178, 18.608], "face": "(0001)", "cells_in_the_ending": 1, "outer_planes_before_relaxing": "S, Mo at 1.6 Å", "on_the_relaxed_bare_face": "each element's outermost atom lies at a depth of 0.0 Å for S and 1.5 Å for Mo", "note": "The lattice lengths are the unstrained crystal's, and the bare levels the strained film's.", "hse06_gap_eV": 1.41, "r2scan_rvv10_gap_without_spin_orbit_coupling_eV": 1.02, "spin_orbit_coupling_included": true, "bare_ionisation_energy_eV": 5.78, "bare_electron_affinity_eV": 4.37}, "fit": "9 cells of MoS₂(0001) on 5 of BaTiO₃(100), with [10-10] along [011], in 80.3 Å² and 233 atoms; the film is strained by +3.1% and −1.1% in the plane and −0.1% along its normal", "values": {"valence_offset_eV": 1.4, "conduction_offset_eV": -0.47, "work_of_separation_J_per_m2": 0.53, "shortest_distance_across_A": 2.83, "interface_dipole_eV": -0.28, "alignment": "straddling (type I), with the lower conduction edge in MoS₂ and the higher valence edge in MoS₂"}, "standard_errors": {}, "definitions": {"valence_offset_eV": "The film's valence edge less the substrate's.", "conduction_offset_eV": "The film's conduction edge less the substrate's.", "work_of_separation_J_per_m2": "The energy to part the interface into two relaxed slabs, with the film still strained.", "shortest_distance_across_A": "The shortest distance between an atom of the substrate and one of the film.", "interface_dipole_eV": "How far joining raises the film's levels against the substrate's, from where a common vacuum level puts them."}, "search": ["the learned potential PET-MAD, with D3's dispersion, relaxed 32 placings of 2 pairs of endings, and has a work of separation of 0.66 J/m² for this one", "BaTiO₃ ends, before relaxing and in one cell of its face, in TiO₂, BaO at 2.0 Å", "MoS₂ ends, before relaxing and in one cell of its face, in S, Mo at 1.6 Å"], "other_endings": ["in the same DFT with BaTiO₃ ending in BaO, TiO₂ at 2.0 Å, which ranks 0.07 J/m² behind: valence offset −0.80 eV, conduction offset −2.68 eV, dipole +1.15 eV and work of separation 0.46 J/m², with a bare ionisation energy of 3.83 eV for BaTiO₃ and S–O nearest across (its joined cell's furthest atom, of S, moved 0.09 Å; less sure, for a field in a slab)"], "bonding": "shortest distance across 2.83 Å (S–Ti, the film's atom first); contacts within 1.17 times their covalent radii and 0.7 Å of both atoms' shortest: S–Ti 5.0 per nm² at 2.83–2.98 Å", "structure": {"cell_A": [[3.976, 4.038, 0.0], [-11.928, 8.076, 0.0], [0.0, 0.0, 56.0]], "symbols": "Ba O Ti O O Ba O Ti O O Ba O Ti O O Ba O Ti O O Ba O Ti O O Ba O Ti O O Ba O Ti O O Ba O Ti O O Ba O Ti O O Ba O Ti O O Ba O Ti O O Ba O Ti O O Ba O Ti O O Ba O Ti O O Ba O Ti O O Ba O Ti O O Ba O Ti O O Ba O Ti O O Ba O Ti O O Ba O Ti O O Ba O Ti O O Ba O Ti O O Ba O Ti O O Ba O Ti O O Ba O Ti O O S Mo S S Mo S S Mo S S Mo S S Mo S S Mo S S Mo S S Mo S S Mo S S Mo S S Mo S S Mo S S Mo S S Mo S S Mo S S Mo S S Mo S S Mo S S Mo S S Mo S S Mo S S Mo S S Mo S S Mo S S Mo S S Mo S S Mo S S Mo S S Mo S S Mo S S Mo S S Mo S S Mo S S Mo S S Mo S S Mo S", "substrate_atoms": 125, "positions_from_the_learned_potential_A": [[-7.94, 8.1, 6.98], [-5.97, 10.04, 6.93], [-5.95, 10.15, 8.83], [-9.94, 8.01, 8.84], [-7.96, 10.06, 8.85], [-7.95, 8.09, 10.88], [-5.97, 10.05, 10.87], [-5.96, 10.16, 12.84], [-9.94, 7.99, 12.84], [-7.95, 10.05, 12.84], [-7.95, 8.09, 14.83], [-5.96, 10.05, 14.83], [-5.96, 10.16, 16.82], [-9.94, 7.99, 16.82], [-7.95, 10.05, 16.82], [-7.95, 8.09, 18.81], [-5.96, 10.05, 18.81], [-6.04, 10.18, 20.79], [-9.92, 7.98, 20.79], [-7.9, 10.04, 20.79], [-7.97, 8.09, 22.86], [-5.94, 10.05, 22.78], [-6.04, 10.18, 24.68], [-9.9, 7.94, 24.76], [-7.86, 10.02, 24.78], [-3.97, 4.06, 6.98], [-2.0, 6.01, 6.93], [-1.97, 6.11, 8.83], [-1.99, 8.01, 8.84], [-3.98, 6.02, 8.85], [-3.97, 4.05, 10.88], [-1.99, 6.01, 10.87], [-1.99, 6.13, 12.84], [-1.99, 7.99, 12.84], [-3.98, 6.01, 12.84], [-3.98, 4.05, 14.83], [-1.99, 6.01, 14.83], [-1.99, 6.13, 16.82], [-1.99, 7.99, 16.82], [-3.98, 6.01, 16.82], [-3.98, 4.05, 18.81], [-1.99, 6.01, 18.81], [-2.06, 6.14, 20.78], [-1.97, 7.97, 20.79], [-3.93, 6.0, 20.79], [-4.0, 4.05, 22.86], [-1.97, 6.0, 22.78], [-2.08, 6.14, 24.67], [-1.95, 7.93, 24.75], [-3.89, 5.97, 24.76], [-3.97, 8.1, 6.98], [-5.97, 6.01, 6.93], [-5.95, 6.11, 8.83], [-5.97, 8.01, 8.84], [-7.96, 6.02, 8.85], [-3.97, 8.09, 10.88], [-5.97, 6.01, 10.87], [-5.96, 6.13, 12.84], [-5.96, 7.99, 12.84], [-7.95, 6.01, 12.84], [-3.98, 8.09, 14.83], [-5.96, 6.01, 14.83], [-5.96, 6.13, 16.82], [-5.96, 7.99, 16.82], [-7.95, 6.01, 16.82], [-3.98, 8.09, 18.81], [-5.96, 6.01, 18.81], [-6.03, 6.14, 20.8], [-5.94, 7.98, 20.79], [-7.9, 6.01, 20.8], [-3.99, 8.1, 22.85], [-5.93, 6.01, 22.77], [-6.05, 6.16, 24.69], [-5.92, 7.95, 24.74], [-7.86, 5.99, 24.75], [0.01, 0.02, 6.98], [-9.95, 10.04, 6.93], [2.0, 2.07, 8.83], [1.99, 3.97, 8.84], [-0.01, 1.98, 8.85], [0.0, 0.01, 10.88], [-9.94, 10.05, 10.87], [1.99, 2.09, 12.84], [1.99, 3.95, 12.84], [-0.0, 1.97, 12.84], [-0.0, 0.01, 14.83], [-9.94, 10.05, 14.83], [1.99, 2.09, 16.82], [1.99, 3.95, 16.82], [-0.0, 1.97, 16.82], [-0.0, 0.01, 18.81], [-9.94, 10.05, 18.81], [1.92, 2.1, 20.78], [2.01, 3.94, 20.79], [0.05, 1.96, 20.79], [-0.02, 0.02, 22.85], [-9.91, 10.04, 22.78], [1.89, 2.12, 24.67], [2.03, 3.91, 24.73], [0.09, 1.94, 24.74], [0.01, 4.06, 6.98], [-2.0, 1.97, 6.93], [-1.97, 2.07, 8.83], [-1.99, 3.97, 8.84], [-0.01, 6.02, 8.85], [0.0, 4.05, 10.88], [-1.99, 1.97, 10.87], [-1.99, 2.09, 12.84], [-1.99, 3.95, 12.84], [-0.0, 6.01, 12.84], [0.0, 4.05, 14.83], [-1.99, 1.97, 14.83], [-1.99, 2.09, 16.82], [-1.99, 3.95, 16.82], [-0.0, 6.01, 16.82], [0.0, 4.05, 18.81], [-1.99, 1.97, 18.81], [-2.06, 2.1, 20.8], [-1.97, 3.94, 20.79], [0.04, 6.0, 20.79], [-0.02, 4.05, 22.85], [-1.97, 1.96, 22.77], [-2.07, 2.1, 24.69], [-1.95, 3.89, 24.74], [0.09, 5.98, 24.77], [-4.15, 4.08, 49.07], [-1.49, 6.77, 47.52], [-4.15, 4.08, 45.97], [-4.55, 5.88, 42.94], [-5.87, 4.54, 41.4], [-4.55, 5.88, 39.85], [-5.88, 4.54, 36.74], [-4.1, 4.09, 35.2], [-5.88, 4.54, 33.65], [-4.07, 4.08, 30.66], [-1.41, 6.78, 29.11], [-4.08, 4.08, 27.56], [-1.94, 1.83, 49.07], [0.72, 4.53, 47.52], [-1.94, 1.83, 45.97], [-2.34, 3.64, 42.94], [0.32, 6.33, 41.4], [-2.34, 3.64, 39.85], [0.31, 6.33, 36.74], [-1.89, 1.85, 35.2], [0.31, 6.33, 33.65], [-1.87, 1.83, 30.62], [0.79, 4.53, 29.08], [-1.87, 1.84, 27.55], [-1.06, 4.98, 49.07], [-2.37, 3.63, 47.52], [-1.06, 4.97, 45.97], [-1.46, 6.78, 42.94], [-2.78, 5.44, 41.4], [-1.46, 6.78, 39.85], [-2.79, 5.43, 36.74], [-1.01, 4.99, 35.2], [-2.79, 5.43, 33.65], [-0.98, 4.97, 30.64], [-2.31, 3.64, 29.1], [-1.0, 4.99, 27.56], [-7.68, 11.71, 49.07], [-9.0, 10.36, 47.52], [-7.68, 11.7, 45.97], [-0.14, 1.39, 42.94], [2.53, 4.09, 41.4], [-0.14, 1.39, 39.85], [2.52, 4.09, 36.74], [-7.64, 11.72, 35.2], [2.52, 4.09, 33.65], [-7.61, 11.72, 30.66], [-8.91, 10.36, 29.12], [-7.62, 11.71, 27.56], [1.15, 2.73, 49.07], [-0.16, 1.39, 47.52], [1.15, 2.73, 45.97], [0.75, 4.54, 42.94], [-0.57, 3.19, 41.4], [0.75, 4.54, 39.85], [-0.58, 3.19, 36.74], [1.2, 2.74, 35.2], [-0.58, 3.19, 33.65], [1.22, 2.74, 30.63], [-0.09, 1.38, 29.09], [1.25, 2.71, 27.57], [-5.47, 9.46, 49.07], [-6.79, 8.12, 47.52], [-5.47, 9.46, 45.97], [-9.85, 7.23, 42.94], [-7.19, 9.92, 41.4], [-9.85, 7.23, 39.85], [-7.2, 9.92, 36.74], [-5.43, 9.47, 35.2], [-7.2, 9.92, 33.65], [-5.4, 9.46, 30.64], [-6.72, 8.12, 29.09], [-5.42, 9.48, 27.56], [-8.57, 8.56, 49.07], [-9.88, 7.22, 47.52], [-8.57, 8.56, 45.97], [-8.97, 10.37, 42.94], [-10.29, 9.02, 41.4], [-8.97, 10.37, 39.85], [-10.3, 9.02, 36.74], [-8.52, 8.58, 35.2], [-10.3, 9.02, 33.65], [-8.49, 8.56, 30.66], [-9.82, 7.23, 29.11], [-8.5, 8.56, 27.57], [-3.26, 7.22, 49.07], [-4.58, 5.88, 47.52], [-3.26, 7.22, 45.97], [-3.67, 9.02, 42.94], [-4.98, 7.68, 41.4], [-3.67, 9.02, 39.85], [-5.0, 7.68, 36.74], [-3.22, 7.23, 35.2], [-4.99, 7.68, 33.65], [-3.2, 7.23, 30.65], [-4.5, 5.87, 29.11], [-3.19, 7.21, 27.57], [-6.36, 6.32, 49.07], [-3.69, 9.02, 47.52], [-6.36, 6.32, 45.97], [-6.76, 8.12, 42.94], [-8.08, 6.78, 41.4], [-6.76, 8.12, 39.85], [-8.09, 6.78, 36.74], [-6.31, 6.33, 35.2], [-8.09, 6.78, 33.65], [-6.29, 6.32, 30.63], [-3.63, 9.02, 29.09], [-6.27, 6.31, 27.56]], "relaxed_positions_A": [[-7.94, 8.1, 6.98], [-5.97, 10.04, 6.93], [-5.95, 10.15, 8.83], [-9.94, 8.01, 8.84], [-7.96, 10.06, 8.85], [-7.95, 8.09, 10.88], [-5.97, 10.05, 10.87], [-5.96, 10.16, 12.84], [-9.94, 7.99, 12.84], [-7.95, 10.05, 12.84], [-7.95, 8.09, 14.83], [-5.96, 10.05, 14.83], [-5.96, 10.16, 16.82], [-9.94, 7.99, 16.82], [-7.95, 10.05, 16.82], [-7.95, 8.09, 18.81], [-5.96, 10.05, 18.81], [-6.03, 10.18, 20.78], [-9.92, 7.98, 20.79], [-7.91, 10.04, 20.79], [-7.97, 8.08, 22.87], [-5.95, 10.04, 22.79], [-6.04, 10.17, 24.68], [-9.9, 7.93, 24.78], [-7.87, 10.01, 24.8], [-3.97, 4.06, 6.98], [-2.0, 6.01, 6.93], [-1.97, 6.11, 8.83], [-1.99, 8.01, 8.84], [-3.98, 6.02, 8.85], [-3.97, 4.05, 10.88], [-1.99, 6.01, 10.87], [-1.99, 6.13, 12.84], [-1.99, 7.99, 12.84], [-3.98, 6.01, 12.84], [-3.98, 4.05, 14.83], [-1.99, 6.01, 14.83], [-1.99, 6.13, 16.82], [-1.99, 7.99, 16.82], [-3.98, 6.01, 16.82], [-3.98, 4.05, 18.81], [-1.99, 6.01, 18.81], [-2.05, 6.14, 20.77], [-1.97, 7.97, 20.79], [-3.93, 6.0, 20.79], [-4.0, 4.04, 22.86], [-1.97, 6.0, 22.79], [-2.07, 6.13, 24.66], [-1.95, 7.93, 24.76], [-3.9, 5.96, 24.78], [-3.97, 8.1, 6.98], [-5.97, 6.01, 6.93], [-5.95, 6.11, 8.83], [-5.97, 8.01, 8.84], [-7.96, 6.02, 8.85], [-3.97, 8.09, 10.88], [-5.97, 6.01, 10.87], [-5.96, 6.13, 12.84], [-5.96, 7.99, 12.84], [-7.95, 6.01, 12.84], [-3.98, 8.09, 14.83], [-5.96, 6.01, 14.83], [-5.96, 6.13, 16.82], [-5.96, 7.99, 16.82], [-7.95, 6.01, 16.82], [-3.98, 8.09, 18.81], [-5.96, 6.01, 18.81], [-6.03, 6.14, 20.79], [-5.95, 7.98, 20.8], [-7.91, 6.0, 20.8], [-3.99, 8.09, 22.86], [-5.94, 6.0, 22.78], [-6.04, 6.14, 24.68], [-5.92, 7.94, 24.75], [-7.87, 5.98, 24.76], [0.01, 0.02, 6.98], [-9.95, 10.04, 6.93], [2.0, 2.07, 8.83], [1.99, 3.97, 8.84], [-0.01, 1.98, 8.85], [0.0, 0.01, 10.88], [-9.94, 10.05, 10.87], [1.99, 2.09, 12.84], [1.99, 3.95, 12.84], [0.0, 1.97, 12.84], [0.0, 0.01, 14.83], [-9.94, 10.05, 14.83], [1.99, 2.09, 16.82], [1.99, 3.95, 16.82], [0.0, 1.97, 16.82], [0.0, 0.01, 18.81], [-9.94, 10.05, 18.81], [1.92, 2.1, 20.78], [2.01, 3.94, 20.79], [0.05, 1.97, 20.8], [-0.02, 0.01, 22.86], [-9.91, 10.04, 22.79], [1.9, 2.11, 24.67], [2.03, 3.9, 24.74], [0.08, 1.93, 24.75], [0.01, 4.06, 6.98], [-2.0, 1.97, 6.93], [-1.97, 2.07, 8.83], [-1.99, 3.97, 8.84], [-0.01, 6.02, 8.85], [0.0, 4.05, 10.88], [-1.99, 1.97, 10.87], [-1.99, 2.09, 12.84], [-1.99, 3.95, 12.84], [0.0, 6.01, 12.84], [0.0, 4.05, 14.83], [-1.99, 1.97, 14.83], [-1.99, 2.09, 16.82], [-1.99, 3.95, 16.82], [0.0, 6.01, 16.82], [0.0, 4.05, 18.81], [-1.99, 1.97, 18.81], [-2.05, 2.1, 20.79], [-1.97, 3.94, 20.79], [0.04, 6.0, 20.79], [-0.02, 4.05, 22.86], [-1.97, 1.97, 22.78], [-2.07, 2.1, 24.68], [-1.95, 3.89, 24.76], [0.08, 5.98, 24.78], [-4.17, 4.05, 49.1], [-1.5, 6.75, 47.55], [-4.17, 4.05, 46.01], [-4.57, 5.85, 42.97], [-5.89, 4.51, 41.43], [-4.57, 5.85, 39.88], [-5.9, 4.51, 36.77], [-4.12, 4.06, 35.23], [-5.9, 4.51, 33.68], [-4.06, 4.08, 30.61], [-1.4, 6.79, 29.06], [-4.07, 4.09, 27.5], [-1.96, 1.81, 49.1], [0.7, 4.5, 47.55], [-1.96, 1.81, 46.01], [-2.36, 3.61, 42.97], [0.3, 6.31, 41.43], [-2.36, 3.61, 39.88], [0.29, 6.3, 36.77], [-1.91, 1.82, 35.23], [0.29, 6.3, 33.68], [-1.87, 1.84, 30.58], [0.8, 4.54, 29.03], [-1.86, 1.85, 27.5], [-1.07, 4.95, 49.1], [-2.39, 3.61, 47.55], [-1.07, 4.95, 46.01], [-1.48, 6.75, 42.97], [-2.79, 5.41, 41.43], [-1.48, 6.75, 39.88], [-2.8, 5.41, 36.77], [-1.03, 4.96, 35.23], [-2.8, 5.41, 33.68], [-0.97, 4.98, 30.59], [-2.3, 3.65, 29.05], [-1.0, 4.99, 27.51], [-7.7, 11.68, 49.1], [-9.02, 10.34, 47.55], [-7.7, 11.68, 46.01], [-0.15, 1.37, 42.97], [2.51, 4.06, 41.43], [-0.15, 1.37, 39.88], [2.5, 4.06, 36.77], [-7.65, 11.69, 35.23], [2.5, 4.06, 33.68], [-7.6, 11.72, 30.61], [-8.9, 10.37, 29.07], [-7.61, 11.72, 27.51], [1.13, 2.71, 49.1], [-0.18, 1.36, 47.55], [1.14, 2.7, 46.01], [0.73, 4.51, 42.97], [-0.59, 3.17, 41.43], [0.73, 4.51, 39.88], [-0.6, 3.16, 36.77], [1.18, 2.72, 35.23], [-0.6, 3.16, 33.68], [1.23, 2.74, 30.59], [-0.08, 1.39, 29.05], [1.25, 2.71, 27.51], [-5.49, 9.43, 49.1], [-6.81, 8.09, 47.55], [-5.49, 9.43, 46.01], [-9.87, 7.2, 42.97], [-7.21, 9.9, 41.43], [-9.87, 7.2, 39.88], [-7.22, 9.89, 36.77], [-5.44, 9.45, 35.23], [-7.22, 9.89, 33.68], [-5.4, 9.47, 30.58], [-6.71, 8.13, 29.04], [-5.42, 9.49, 27.5], [-8.58, 8.54, 49.1], [-9.9, 7.2, 47.55], [-8.58, 8.54, 46.01], [-8.99, 10.34, 42.97], [-10.3, 9.0, 41.43], [-8.99, 10.34, 39.88], [-10.32, 9.0, 36.77], [-8.54, 8.55, 35.23], [-10.31, 8.99, 33.68], [-8.48, 8.57, 30.6], [-9.81, 7.24, 29.06], [-8.49, 8.57, 27.51], [-3.28, 7.19, 49.1], [-4.6, 5.85, 47.55], [-3.28, 7.19, 46.01], [-3.69, 9.0, 42.97], [-5.0, 7.65, 41.43], [-3.69, 8.99, 39.88], [-5.01, 7.65, 36.77], [-3.24, 7.2, 35.23], [-5.01, 7.65, 33.68], [-3.19, 7.24, 30.6], [-4.49, 5.88, 29.06], [-3.19, 7.22, 27.52], [-6.38, 6.29, 49.1], [-3.71, 8.99, 47.55], [-6.38, 6.29, 46.01], [-6.78, 8.1, 42.97], [-8.1, 6.75, 41.43], [-6.78, 8.1, 39.88], [-8.11, 6.75, 36.77], [-6.33, 6.31, 35.23], [-8.11, 6.75, 33.68], [-6.28, 6.32, 30.58], [-3.62, 9.02, 29.04], [-6.26, 6.31, 27.51]], "largest_force_eV_per_A": 0.036}, "run_times": ["structure search with the learned potential PET-MAD and D3 (233 atoms): 551 s on 16 vCPUs (AMD EPYC).", "r²SCAN+rVV10 potentials and edges of a bulk crystal in our DFT code, 2 runs (3 to 5 atoms): 7 to 9 s each on 16 vCPUs (AMD EPYC, Intel Xeon).", "HSE06 band edges of a bulk crystal in our DFT code, 2 runs (3 to 5 atoms): 14 to 17 s each on 16 vCPUs (AMD EPYC, Intel Xeon).", "r²SCAN+rVV10 relaxation of a slab in our DFT code, 5 runs (108 to 233 atoms): 55 to 1,728 s each on 16 vCPUs (AMD EPYC).", "r²SCAN+rVV10 single point of a slab in our DFT code, 5 runs (108 to 233 atoms): 48 to 467 s each on 16 vCPUs (AMD EPYC)."]}